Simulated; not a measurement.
{"material": "TiB", "structure_type": "space group Pnma", "space_group": "Pnma (62)", "method": "Plane-wave PAW DFT, on a perfect, fully ordered crystal. r²SCAN, PBEsol and RPBE each relaxed it at 0 K within its space group, and searched its primitive cell for a lower electronic or magnetic state. Each keeps its own lattice. The main method is r²SCAN, whose lattice and moments any further method takes, with no such search. Spin–orbit coupling is left out unless it's named. The values are thermal means at 295 K over the interpolated bands' Fermi surface, of both spins. ρλ is the resistivity times the mean free path if every state has the same path, and at equal specularity and reflection a lower one usually means that walls and grain boundaries cost less. Its mean is that of the mean conductivity. The ballistic conductance is per area of the named plane. Sheets are counted in the double-zone scheme where the space group sticks bands together. A separate HSE06 run did search for a lower state, and the doubts give its result. These values have no lab check of their own.", "conventional_cell_by_method": {"r²SCAN": {"a_A": 6.1024, "b_A": 3.0475, "c_A": 4.557}, "PBEsol": {"a_A": 6.0582, "b_A": 3.0332, "c_A": 4.527}, "RPBE": {"a_A": 6.1538, "b_A": 3.0715, "c_A": 4.5982}}, "primitive_cell_in_r²SCAN": {"vectors_A": [[6.1024, 0.0, 0.0], [0.0, 3.0475, 0.0], [0.0, 0.0, 4.557]], "fractional_sites": [["Ti", 0.1776, 0.25, 0.1225], ["Ti", 0.3224, 0.75, 0.6225], ["Ti", 0.8224, 0.75, 0.8775], ["Ti", 0.6776, 0.25, 0.3775], ["B", 0.03, 0.25, 0.5995], ["B", 0.47, 0.75, 0.0995], ["B", 0.97, 0.75, 0.4005], ["B", 0.53, 0.25, 0.9005]]}, "by_method": {"r²SCAN": {"rho_lambda_1e-16_ohm_m2": {"along a": 18.2, "along b": 6.0, "along c": 15.6, "mean": 10.5}, "ballistic_conductance_1e15_S_m2": {"(001)": 0.557, "(100)": 0.509, "(010)": 1.02, "(110)": 0.941, "(101)": 0.532, "(011)": 0.896, "(111)": 0.851, "mean over all planes": 0.714}, "area_of_both_spins_per_A2": 29.1, "mean_speed_1e5_m_s": 4.3, "states_per_eV_and_atom": 0.455}, "PBEsol": {"rho_lambda_1e-16_ohm_m2": {"along a": 17.7, "along b": 5.92, "along c": 15.3, "mean": 10.3}, "ballistic_conductance_1e15_S_m2": {"(001)": 0.567, "(100)": 0.524, "(010)": 1.04, "(110)": 0.955, "(101)": 0.544, "(011)": 0.909, "(111)": 0.864, "mean over all planes": 0.727}, "area_of_both_spins_per_A2": 29.6, "mean_speed_1e5_m_s": 4.02, "states_per_eV_and_atom": 0.486}, "RPBE": {"rho_lambda_1e-16_ohm_m2": {"along a": 18.1, "along b": 6.12, "along c": 15.8, "mean": 10.6}, "ballistic_conductance_1e15_S_m2": {"(001)": 0.55, "(100)": 0.51, "(010)": 1.01, "(110)": 0.926, "(101)": 0.527, "(011)": 0.882, "(111)": 0.839, "mean over all planes": 0.705}, "area_of_both_spins_per_A2": 28.8, "mean_speed_1e5_m_s": 3.9, "states_per_eV_and_atom": 0.508}, "r²SCAN with spin–orbit coupling": {"rho_lambda_1e-16_ohm_m2": {"along a": 18.2, "along b": 6.0, "along c": 15.6, "mean": 10.5}, "ballistic_conductance_1e15_S_m2": {"(001)": 0.556, "(100)": 0.509, "(010)": 1.02, "(110)": 0.941, "(101)": 0.532, "(011)": 0.896, "(111)": 0.851, "mean over all planes": 0.714}, "area_of_both_spins_per_A2": 29.1, "mean_speed_1e5_m_s": 4.3, "states_per_eV_and_atom": 0.455}, "LAK": {"rho_lambda_1e-16_ohm_m2": {"along a": 18.3, "along b": 6.04, "along c": 15.5, "mean": 10.5}, "ballistic_conductance_1e15_S_m2": {"(001)": 0.558, "(100)": 0.505, "(010)": 1.02, "(110)": 0.936, "(101)": 0.532, "(011)": 0.892, "(111)": 0.847, "mean over all planes": 0.711}, "area_of_both_spins_per_A2": 29.0, "mean_speed_1e5_m_s": 4.49, "states_per_eV_and_atom": 0.433}, "TASK": {"rho_lambda_1e-16_ohm_m2": {"along a": 18.4, "along b": 6.03, "along c": 15.5, "mean": 10.5}, "ballistic_conductance_1e15_S_m2": {"(001)": 0.559, "(100)": 0.504, "(010)": 1.02, "(110)": 0.937, "(101)": 0.532, "(011)": 0.893, "(111)": 0.848, "mean over all planes": 0.712}, "area_of_both_spins_per_A2": 29.0, "mean_speed_1e5_m_s": 4.57, "states_per_eV_and_atom": 0.427}, "HSE06": {"rho_lambda_1e-16_ohm_m2": {"along a": 19.6, "along b": 5.91, "along c": 16.7, "mean": 10.7}, "ballistic_conductance_1e15_S_m2": {"(001)": 0.53, "(100)": 0.48, "(010)": 1.03, "(110)": 0.94, "(101)": 0.506, "(011)": 0.893, "(111)": 0.845, "mean over all planes": 0.7}, "area_of_both_spins_per_A2": 28.5, "mean_speed_1e5_m_s": 5.5, "states_per_eV_and_atom": 0.347}}, "mean_rho_lambda": {"range_across_methods_as_percent_of_their_mean": 3.8, "over_copper's_in_the_same_functional": {"r²SCAN": 1.6, "PBEsol": 1.58, "RPBE": 1.54, "r²SCAN with spin–orbit coupling": 1.59, "LAK": 1.6, "TASK": 1.6, "HSE06": 1.63}}, "sheets_in_r²SCAN_at_0_K_with_at_least_1_percent_of_the_area": [{"copies": 1, "form": "open", "percent_of_the_area": 49.0, "mean_speed_1e5_m_s": 4.2}, {"copies": 1, "form": "open", "percent_of_the_area": 47.0, "mean_speed_1e5_m_s": 4.48}, {"copies": 2, "form": "closed, around holes", "percent_of_the_area": 4.4, "mean_speed_1e5_m_s": 3.22}], "percent_of_the_projected_states_within_0.1_eV_of_the_Fermi_level_in_r²SCAN": {"Ti s": 2, "Ti p": 1, "Ti d": 89, "B p": 7}, "notes_on_the_results": {"doubts": ["In HSE06 the program warned of a possible lower state, with a gap or unpaired spins, though true metals can get that warning too. A search of the primitive cell found none."]}, "run_times": ["r²SCAN relaxation of the crystal, with a search for lower electronic states, in the DFT code (8 atoms): 141 s on 32 vCPUs (AMD EPYC 9755).", "PBEsol relaxation of the crystal, with a search for lower electronic states, in the DFT code (8 atoms): 41 s on 32 vCPUs (AMD EPYC).", "RPBE relaxation of the crystal, with a search for lower electronic states, in the DFT code (8 atoms): 68 s on 32 vCPUs (Intel Xeon).", "r²SCAN Fermi surface, in the DFT code (8 atoms): 52 s on 16 vCPUs (Intel Xeon).", "PBEsol Fermi surface, in the DFT code (8 atoms): 17 s on 16 vCPUs (AMD EPYC 9755).", "RPBE Fermi surface, in the DFT code (8 atoms): 17 s on 16 vCPUs (Intel Xeon 6975P-C).", "r²SCAN with spin–orbit coupling Fermi surface, in the DFT code (8 atoms): 93 s on 16 vCPUs (Intel Xeon).", "LAK Fermi surface, in the DFT code (8 atoms): 20 s on 16 vCPUs (Intel Xeon).", "TASK Fermi surface, in the DFT code (8 atoms): 14 s on 16 vCPUs (AMD EPYC).", "HSE06 Fermi surface, in the DFT code (8 atoms): 23 s on 16 vCPUs (AMD EPYC).", "HSE06 Fermi surface after a search for lower electronic states, in the DFT code (8 atoms): 218 s on 16 vCPUs (Intel Xeon Platinum 8488C)."]}